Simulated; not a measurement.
{"subject": "Segregation of Ni to the Σ5 (210)[001] symmetric tilt boundary of Mo (bcc)", "series": ["Guests at the Σ5 (210)[001] symmetric tilt boundary of Mo (bcc), in which the guest changes", "Ni at the grain boundaries of Mo (bcc), in which the boundary changes", "Ni at the Σ5 (210)[001] symmetric tilt boundary of bcc metals, in which the host changes"], "method": "Plane-wave PAW r²SCAN, at a cutoff of 480 eV, with no spin–orbit coupling, zero-point energy or entropy. The periodic cell has 146 sites and one guest for every 0.89 nm² of the boundary, 7.0 Å from its images. Its size is fixed, and its second boundary, whose atoms are held, is 13.1 Å away. The learned potential PET-MAD proposed forms at the boundary from 38 starts. r²SCAN relaxed 8 of those forms, mostly the likeliest to be lowest. The perfect crystal, in a cell of 128 sites, was searched likewise. The starts had the guest both on sites and in holes, and an atom that it replaces goes to the perfect crystal. A guest beside a vacancy wasn't tried, and a large one may lie lower there. Relaxations ran to 0.015 eV/Å, looser than the program's default, on 4 k-points with a Gaussian smearing of 0.25 eV. Each energy is a single point on 24 k-points, at a smearing of 0.15 eV, with a search for lower electronic states, extrapolated to no smearing. In those the program solves a few k-points and interpolates to the rest, which isn't its default, and the search's trials take a coarser mesh. The other cells' meshes are about as dense. The other methods are such single points on r²SCAN's lowest structures, scaled to their own volume of Mo: PBEsol (360 eV, lengths × 0.9932) and RPBE (360 eV, lengths × 1.008). Neighbours are an element's atoms up to 1.25 times as far as its nearest. A segregation energy is a form's energy less that of the guest's lowest form in the perfect crystal, so a negative one means that the boundary binds it. Whether the guest would dissolve or precipitate isn't tested.", "known_errors": "In our tests on 14 cases in metals, twice the area moved the lowest segregation energy by 0.04 eV on average (6% of the mean size, and at most 0.20 eV), and the change in the work of separation by 0.05 eV on average (5% of the mean size, and at most 0.39 eV). Harder searches on other potentials found a form over 0.05 eV lower, in the bulk or at the boundary, in none of 40 random cases, and on the faces in 1 of 40.", "lab_check": "This sort missed its lab check, of segregation energies in metals. Differences between guests' enthalpies in one metal were off by 0.43 eV, or 139% of their measured size. The median of three of our higher-energy boundaries stood for a polycrystal. Ours is the lowest site's energy at 0 K, while a measurement is made hot, and averages over many sites.", "clean_boundary": {"method": "r²SCAN", "crystal": "bcc", "sigma": 5, "disorientation_deg": 36.87, "energy_J_m2": 2.16, "excess_volume_A": 0.24, "work_of_separation_J_m2": 4.6, "roomiest_hole_radius_A": 2.07, "roomiest_hole_radius_in_the_bulk_A": 1.76, "repeat_in_coincidence_cells": 4, "found_by": "A search of 8,089 trials on interatomic potentials, ranked by the learned PET-MAD, varied the grains' slide, the boundary's number of atoms and its repeat, at the crystal's composition. r²SCAN relaxed the lowest candidates, and this is the lowest of those that ended soundly, or the simplest that ties with it. Another form lies within 3% of its energy."}, "in_the_perfect_crystal": [{"form": "in place of Mo", "r²SCAN": {"site_without_the_guest": {"neighbours": "14 Mo at a mean 2.91 Å", "Voronoi_volume_A3": 15.6}, "guest_to_neighbours_A": {"Mo": [2.73, 2.73, 2.73, 2.73, 2.73, 2.74, 2.74, 2.74, 3.09, 3.09, 3.1, 3.1, 3.1, 3.1]}, "guest_Voronoi_volume_A3": 15.5, "largest_move_of_the_host_A": 0.06, "guest_Bader_charge_e": -0.45}}], "at_the_boundary": [{"form": "in place of Mo, 0.3 Å from the plane", "such_places_per_nm2": 2.25, "r²SCAN": {"site_without_the_guest": {"neighbours": "9 Mo at a mean 2.73 Å", "Voronoi_volume_A3": 15.8}, "guest_off_that_site_A": 0.54, "guest_to_neighbours_A": {"Mo": [2.46, 2.47, 2.5, 2.52, 2.53, 2.65, 2.66, 2.82, 2.82, 2.85]}, "guest_Voronoi_volume_A3": 13.7, "largest_move_of_the_host_A": 0.38, "guest_Bader_charge_e": -0.72, "segregation_energy_eV": -1.54}}, {"form": "in place of Mo, 0.6 Å from the plane", "such_places_per_nm2": 2.25, "r²SCAN": {"site_without_the_guest": {"neighbours": "9 Mo at a mean 2.75 Å", "Voronoi_volume_A3": 16.4}, "guest_off_that_site_A": 0.78, "guest_to_neighbours_A": {"Mo": [2.46, 2.46, 2.51, 2.51, 2.53, 2.64, 2.66, 2.82, 2.82, 2.85]}, "guest_Voronoi_volume_A3": 13.7, "largest_move_of_the_host_A": 0.76, "guest_Bader_charge_e": -0.72, "segregation_energy_eV": -1.53}}, {"form": "in place of Mo, 0.6 Å from the plane", "such_places_per_nm2": 1.13, "r²SCAN": {"site_without_the_guest": {"neighbours": "8 Mo at a mean 2.70 Å", "Voronoi_volume_A3": 16.4}, "guest_off_that_site_A": 1.09, "guest_to_neighbours_A": {"Mo": [2.45, 2.47, 2.5, 2.53, 2.53, 2.64, 2.66, 2.82, 2.82, 2.85]}, "guest_Voronoi_volume_A3": 13.7, "largest_move_of_the_host_A": 0.96, "guest_Bader_charge_e": -0.72, "segregation_energy_eV": -1.51}}, {"form": "in place of Mo, 2.5 Å from the plane (the tightest site)", "such_places_per_nm2": 2.25, "r²SCAN": {"site_without_the_guest": {"neighbours": "13 Mo at a mean 2.85 Å", "Voronoi_volume_A3": 15.2}, "guest_to_neighbours_A": {"Mo": [2.56, 2.57, 2.66, 2.67, 2.69, 2.69, 2.86, 2.87, 2.93, 2.93, 3.07, 3.08, 3.18]}, "guest_Voronoi_volume_A3": 14.9, "largest_move_of_the_host_A": 0.19, "guest_Bader_charge_e": -0.55, "segregation_energy_eV": -0.85}}, {"form": "in place of Mo, 2.5 Å from the plane", "such_places_per_nm2": 2.25, "r²SCAN": {"site_without_the_guest": {"neighbours": "13 Mo at a mean 2.86 Å", "Voronoi_volume_A3": 15.4}, "guest_to_neighbours_A": {"Mo": [2.56, 2.56, 2.66, 2.66, 2.69, 2.69, 2.86, 2.87, 2.92, 2.93, 3.08, 3.08, 3.17]}, "guest_Voronoi_volume_A3": 14.9, "largest_move_of_the_host_A": 0.49, "guest_Bader_charge_e": -0.55, "segregation_energy_eV": -0.82}}, {"form": "in place of Mo, 2.4 Å from the plane", "such_places_per_nm2": 2.25, "r²SCAN": {"site_without_the_guest": {"neighbours": "13 Mo at a mean 2.88 Å", "Voronoi_volume_A3": 15.8}, "guest_to_neighbours_A": {"Mo": [2.55, 2.57, 2.65, 2.67, 2.69, 2.7, 2.86, 2.87, 2.92, 2.93, 3.08, 3.09, 3.18]}, "guest_Voronoi_volume_A3": 14.9, "largest_move_of_the_host_A": 0.83, "guest_Bader_charge_e": -0.55, "segregation_energy_eV": -0.81}}, {"form": "in place of Mo, 1.4 Å from the plane (the roomiest site)", "such_places_per_nm2": 2.25, "r²SCAN": {"site_without_the_guest": {"neighbours": "15 Mo at a mean 3.06 Å", "Voronoi_volume_A3": 18.1}, "guest_off_that_site_A": 0.41, "guest_to_neighbours_A": {"Mo": [2.79, 2.81, 2.82, 2.84, 2.92, 2.96, 2.96, 3.0, 3.01, 3.04, 3.11, 3.14, 3.22]}, "guest_Voronoi_volume_A3": 17.9, "largest_move_of_the_host_A": 0.1, "guest_Bader_charge_e": -0.38, "segregation_energy_eV": -0.21}}], "lowest_form": {"segregation_energy_eV": {"r²SCAN": -1.54, "PBEsol": -1.49, "RPBE": -1.37}, "agreement": "The methods agree on the sign. In r²SCAN, PBEsol and RPBE the boundary binds the guest. They span 0.17 eV, or 11% of the largest."}, "cohesion": {"method": "The cell is parted at the weakest cut that was found for the clean boundary (others may be as weak) by 13 Å of vacuum, with a dipole correction, and relaxed. The change in the work of separation is the guest's energy on the faces less that in its lowest form at the boundary (Rice and Wang's measure), so a positive one strengthens it and a negative one embrittles it. This is ideal brittle parting, with no plasticity, and it matters only as far as the guest gathers there. r²SCAN relaxed 6 of the potential's forms on the faces. Some places that would also draw an added Mo atom out of the perfect crystal aren't counted for an added guest.", "lab_check": "This sort passed its lab check, of the sign of a guest's effect on cohesion in metals. Most of those measurements are loose, and the size of the change is unchecked.", "with_the_guest_in_its_lowest_form_on_or_just_under_either_face": {"form": "in place of Mo, 0.2 Å beneath the outermost plane of a face", "r²SCAN": {"site_without_the_guest": {"neighbours": "7 Mo at a mean 2.77 Å"}, "guest_to_neighbours_A": {"Mo": [2.48, 2.48, 2.56, 2.56, 2.71, 3.04, 3.05]}, "largest_move_of_the_host_A": 0.08, "guest_Bader_charge_e": -0.52, "change_in_work_function_eV": 0.07, "segregation_energy_eV": -1.64}, "change_in_work_of_separation_eV_per_guest": {"r²SCAN": -0.1, "PBEsol": -0.11, "RPBE": -0.19}, "at_this_coverage": {"r²SCAN": {"J_m2": -0.02, "percent_of_the_clean_work": -0.4}}, "agreement": "The methods agree on the sign. In r²SCAN, PBEsol and RPBE it lowers the work of separation of the boundary. They span 0.09 eV, or 47% of the largest."}, "with_the_guest_left_where_that_cut_finds_it": "the same form"}, "structure": {"about": "The lowest form at the boundary, relaxed in r²SCAN, in Å, from the guest outwards. The boundary is normal to z.", "cell": [[12.603, 0.0, 0.0], [0.0, 7.045, 0.0], [0.0, 0.0, 26.192]], "atoms": "Ni 0.00 0.00 0.00; Mo 2.31 0.50 0.68; Mo -2.33 0.48 0.65; Mo -1.55 0.74 -1.81; Mo 1.60 0.73 -1.80; Mo 0.01 -1.94 1.63; Mo -1.54 -2.11 -0.41; Mo 1.59 -2.09 -0.41; Mo 0.00 0.86 2.68; Mo 0.02 -1.41 -2.44; Mo 0.02 2.75 -0.75; Mo -1.56 2.89 2.08; Mo 1.58 2.90 2.09; Mo 0.03 1.44 -3.81; Mo -3.19 -1.94 1.64; Mo 3.21 -1.94 1.64; Mo -1.58 -1.27 3.63; Mo 1.59 -1.26 3.63; Mo -3.11 -1.40 -2.43; Mo 3.16 -1.39 -2.42; Mo -3.17 2.80 -0.80; Mo 3.21 2.79 -0.79; Mo -3.18 0.84 3.01; Mo 3.19 0.84 3.03; Mo -1.54 -0.69 -4.54; Mo 1.60 -0.69 -4.53; Mo -1.54 3.51 -3.09; Mo 1.59 3.51 -3.07; Mo -4.63 0.74 -1.69; Mo 4.70 0.74 -1.66; Mo 4.95 0.45 0.85; Mo -4.98 0.45 0.82; Mo -4.70 -1.99 -0.41; Mo -3.13 1.46 -3.81; Mo 4.74 -1.99 -0.40; Mo 3.19 1.46 -3.80; Mo -1.55 1.54 5.00; Mo 1.56 1.54 5.00; Mo 0.00 -3.44 4.26; Mo 0.01 -0.58 5.68; Mo -4.71 2.90 2.10; Mo 0.03 -2.80 -5.22; Mo 4.73 2.91 2.11; Mo -4.74 -1.30 3.69; Mo 4.75 -1.30 3.70; Mo -3.14 -3.43 4.31; Mo 3.15 -3.42 4.33; Mo 1.60 2.15 -5.92; Mo -1.54 2.15 -5.94; Mo -4.69 -0.68 -4.50; Mo 4.76 -0.68 -4.48; Mo -3.14 -0.60 5.75; Mo 3.15 -0.60 5.77; Mo -4.70 -3.52 -3.05; Mo 0.03 0.05 -6.64; Mo 4.75 -3.52 -3.04; Mo -3.12 -2.79 -5.21; Mo 3.18 -2.79 -5.20; Mo -6.29 -2.00 1.66; Mo -6.27 -1.37 -2.42; Mo -6.29 2.79 -0.77; Mo -6.29 0.84 3.09; Mo -4.72 1.53 5.07; Mo 4.73 1.53 5.08; Mo -1.57 -2.71 6.41; Mo 1.58 -2.71 6.42; Mo -3.12 0.05 -6.64; Mo 3.18 0.05 -6.62; Mo 0.01 2.22 7.11; Mo -6.27 1.46 -3.77; Mo 1.60 -2.05 -7.33; Mo -1.54 -2.05 -7.35; Mo -4.69 2.15 -5.89; Mo 4.76 2.16 -5.88; Mo -1.57 0.11 7.84; Mo 1.58 0.12 7.85; Mo -3.15 2.22 7.14; Mo 3.15 2.22 7.16; Mo -6.30 -3.43 4.36; Mo -4.72 -2.72 6.47; Mo 4.73 -2.72 6.47; Mo 0.03 2.86 -8.06; Mo -6.30 -0.61 5.81; Mo -6.27 -2.78 -5.19; Mo 0.00 -1.99 8.50; Mo -4.69 -2.05 -7.29; Mo 4.76 -2.05 -7.27; Mo 1.61 0.79 -8.77; Mo -1.54 0.79 -8.80; Mo -3.11 2.86 -8.04; Mo 3.18 2.86 -8.02; Mo -6.27 0.06 -6.60; Mo -4.72 0.11 7.89; Mo 4.73 0.10 7.90; Mo -3.15 -2.00 8.54; Mo 3.15 -2.00 8.56; Mo 0.04 -1.35 -9.44; Mo -1.57 2.91 9.24; Mo 6.30 2.22 7.20; Mo 1.58 2.91 9.25; Mo -4.69 0.78 -8.74; Mo 4.76 0.78 -8.72; Mo 0.00 0.82 9.96; Mo -3.13 -1.35 -9.43; Mo 3.21 -1.34 -9.40; Mo -3.15 0.82 9.99; Mo 3.15 0.82 10.01; Mo -6.27 2.86 -8.00; Mo 1.66 -3.46 -10.10; Mo -1.56 -1.31 10.62; Mo -4.73 2.90 9.29; Mo 1.56 -1.31 10.63; Mo 4.73 2.90 9.31; Mo 6.30 -2.00 8.60; Mo -1.56 -3.45 -10.19; Mo 0.01 1.58 -11.07; Mo -6.28 -1.34 -9.38; Mo 3.16 1.52 -11.00; Mo -3.08 1.54 -11.04; Mo 1.64 -0.68 -11.44; Mo -1.56 -0.71 -11.46; Mo 4.76 -3.48 -9.99; Mo -4.71 -3.48 -10.02; Mo -4.71 -1.31 10.67; Mo 0.00 -3.46 11.22; Mo 4.72 -1.32 10.68; Mo 6.30 0.82 10.05; Mo -3.13 -3.45 11.26; Mo 3.10 -3.44 11.34; Mo -4.73 -0.68 -11.44; Mo -1.59 1.49 12.21; Mo 4.77 -0.64 -11.43; Mo 1.61 1.52 12.24; Mo 0.00 -0.64 12.67; Mo -6.25 1.49 -10.97; Mo 1.13 -3.10 -12.61; Mo -3.11 -0.68 12.68; Mo 3.13 -0.68 12.68; Mo -1.43 -3.09 -12.77; Mo 3.63 -3.10 -12.35; Mo -4.76 1.54 12.28; Mo 4.75 1.58 12.31; Mo -3.92 -3.18 -12.48; Mo -6.29 -3.43 11.44; Mo 6.20 -3.09 -12.19; Mo -6.28 -0.71 12.70"}, "run_times": ["relaxations with the learned potential PET-MAD, which propose the guest's sites, 3 runs (128 to 146 atoms): 140 to 167 s each on 16 vCPUs (AMD EPYC, Intel Xeon).", "r²SCAN relaxation, 8 runs (128 to 146 atoms): 139 to 3,068 s each on 8 vCPUs (AMD EPYC, Intel Xeon).", "r²SCAN relaxation, in which at least one calculation stopped for want of memory, 2 runs: 397 to 424 s each on 8 vCPUs (AMD EPYC).", "r²SCAN relaxation (128 atoms): 18 s on one H200.", "r²SCAN relaxation, 10 runs (129 to 147 atoms): 15 to 38 s each on one H100.", "r²SCAN single point, with a search for lower electronic states, in the DFT code, 11 runs (128 to 146 atoms): 34 to 88 s each on one H100.", "r²SCAN single point, with a search for lower electronic states, in the DFT code (128 atoms): 38 s on one H200.", "PBEsol stresses of the perfect crystal, for its lattice, in the DFT code (1 atoms): 5 s on 16 vCPUs (AMD EPYC).", "PBEsol single point, with a search for lower electronic states, in the DFT code (128 atoms): 30 s on one H200.", "PBEsol single point, with a search for lower electronic states, in the DFT code, 4 runs (128 to 146 atoms): 22 to 36 s each on one H100.", "RPBE stresses of the perfect crystal, for its lattice, in the DFT code (1 atoms): 4 s on 16 vCPUs (AMD EPYC).", "RPBE single point, with a search for lower electronic states, in the DFT code, 2 runs (128 atoms): 15 to 21 s each on one H200.", "r²SCAN relaxation, 9 runs (146 atoms): 380 to 1,350 s each on 16 vCPUs (Intel Xeon).", "r²SCAN single point, with a search for lower electronic states, in the DFT code (146 atoms): 769 s on 16 vCPUs (AMD EPYC).", "RPBE single point, with a search for lower electronic states, in the DFT code, 3 runs (146 atoms): 22 to 47 s each on one H100.", "PBEsol single point, with a search for lower electronic states, in the DFT code (146 atoms): 604 s on 16 vCPUs (AMD EPYC).", "RPBE single point, with a search for lower electronic states, in the DFT code (146 atoms): 627 s on 16 vCPUs (Intel Xeon)."]}